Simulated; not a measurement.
{"formula": "Nb5MoSb2", "space_group": "P-4m2", "property": "plasma frequency and Fermi velocity", "method": {"name": "r²SCAN", "program": "The DFT code and BoltzTraP2 26.3.1", "known_error": "In our tests on 28 metals, its plasma frequencies missed the measured ones by 13% in the median and were mostly too high, most of all in the magnets Fe and FeSn, at 1.7 and 2.6 times the measured."}, "notes": ["BoltzTraP2 interpolated the bands from 900 irreducible k-points. The sums over the Fermi surface are at 300 K, without spin–orbit coupling. The plasma frequency is Drude's, unscreened. All electrons are taken to have one mean free path λ, which isn't calculated. Correlations that make electrons heavier are left out."], "values": {"plasma_frequency_eV": 3.25, "rms_fermi_velocity_1e5_m_per_s": 4.41, "resistivity_times_mean_free_path_1e-16_ohm_m2": 21.0, "lowest_plasma_frequency_eV": 3.1, "highest_plasma_frequency_eV": 3.53, "resistivity_times_mean_free_path_along_best_axis_1e-16_ohm_m2": 18.1, "resistivity_times_mean_free_path_along_worst_axis_1e-16_ohm_m2": 22.8}, "structure": {"cell": {"a": 5.245, "c": 5.24}, "sites": [["Nb", "1a", 0, 0, 0], ["Nb", "4k", 0.2497, 0.5, 0.2504], ["Mo", "1d", 0, 0, 0.5], ["Sb", "2g", 0, 0.5, 0.7498]], "relaxed_in": "r²SCAN", "starting_structure": "a guess, made by putting other elements into another crystal's structure, and relaxing or resizing it with learned potentials"}, "ground_state": {"method": "r²SCAN", "program": "dft", "energy_above_hull_meV_per_atom": 0, "magnetic_order": "none"}, "notes_on_the_results": {"notes": ["The plasma frequency is 3.10 eV in the ab plane and 3.53 along c, with a root mean square of 3.25. On their own k-mesh, these sums have 0.37 states per eV and atom at the Fermi level.", "The resistivity times λ is 22.8 × 10⁻¹⁶ Ω m² in the ab plane and 18.1 along c, with a harmonic mean of 21.0."]}, "run_times": {"this_property": ["r²SCAN single point with band energies, 2 runs (8 atoms, 320 k-points): 20 s (bands at 60 k-points) and 24 s (bands at 150 k-points) on 4 vCPUs (AMD EPYC).", "r²SCAN single point with band energies, 5 runs (8 atoms, 320 k-points): from 12 s (bands at 356 k-points) to 23 s (bands at 900 k-points) on 16 vCPUs (AMD EPYC), summing to 92 s.", "BoltzTraP2, band interpolation and Boltzmann transport, 4 runs (8 atoms): from 3 s (6 bands, 60 irreducible k-points) to 9 s (7 bands, 900 irreducible k-points) on 4 vCPUs (AMD EPYC), summing to 19 s.", "Together these used 29 vCPU-minutes."]}}